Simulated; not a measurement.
{"series": "The (110) films of WSi2 (C11b), with N on the upper face", "what_changes": "the thickness", "about": "These values are gathered from the members' own records, and the series may have further members that aren't given here. A pair of members is compared in the methods that have both. The methods disagree on it if two put it in opposite orders, each by more than any stated margin, and it's otherwise too close to tell if one is within that margin. Signs are counted likewise. A percentage is null where the mean size is within the margin. Agreement between methods doesn't show that they're right.", "quantities": [{"quantity": "the ballistic conductance per area along [1-1-1], in 1/(fΩ m²)", "methods_and_checks": ["Plane-wave DFT in VASP, for perfect, free-standing cuts through the crystal, relaxed in r²SCAN, and scaled to each other method's lattice. The cover has one atom in each repeat of the bare film, or 5.6 per nm². It's perfectly ordered, so it changes the bands but scatters nothing. Its atoms lie 4.5 Å apart, in rows that are 3.9 Å apart and run at 0° to [1-1-1] and 60° to [1-10]. PBEsol+SOC has spin–orbit coupling. Sizes are nominal. The ballistic conductance counts the open channels at 300 K, and isn't a resistivity. It hasn't been checked against measurements."], "members": [{"member": "0.68 nm, of W3NSi6", "r²SCAN": 0.706, "PBEsol": 0.753, "RPBE": 0.707, "PBEsol+SOC": 0.664}, {"member": "1.14 nm, of W5NSi10", "r²SCAN": 0.404, "PBEsol": 0.449, "RPBE": 0.439, "PBEsol+SOC": 0.412}], "agreement": {"margin": 0.005, "all methods": {"on_each_member's_sign": {"agree": 2, "disagree": 0}, "on_each_pair's_order": {"agree": 1, "disagree": 0}}, "PBEsol against r²SCAN": {"on_each_member's_sign": {"agree": 2, "disagree": 0}, "on_each_pair's_order": {"agree": 1, "disagree": 0}, "mean_difference": 0.046, "mean_absolute_difference_as_percent_of_the_mean_size": 8.3, "mean_absolute_difference_in_changes_between_members_as_percent_of_their_mean_size": 0.7}, "RPBE against r²SCAN": {"on_each_member's_sign": {"agree": 2, "disagree": 0}, "on_each_pair's_order": {"agree": 1, "disagree": 0}, "mean_difference": 0.018, "mean_absolute_difference_as_percent_of_the_mean_size": 3.2, "mean_absolute_difference_in_changes_between_members_as_percent_of_their_mean_size": 11.3}, "PBEsol+SOC against r²SCAN": {"on_each_member's_sign": {"agree": 2, "disagree": 0}, "on_each_pair's_order": {"agree": 1, "disagree": 0}, "mean_difference": -0.017, "mean_absolute_difference_as_percent_of_the_mean_size": 4.5, "mean_absolute_difference_in_changes_between_members_as_percent_of_their_mean_size": 16.6}}}, {"quantity": "the ballistic conductance per area along [1-10], in 1/(fΩ m²)", "methods_and_checks": ["Plane-wave DFT in VASP, for perfect, free-standing cuts through the crystal, relaxed in r²SCAN, and scaled to each other method's lattice. The cover has one atom in each repeat of the bare film, or 5.6 per nm². It's perfectly ordered, so it changes the bands but scatters nothing. Its atoms lie 4.5 Å apart, in rows that are 3.9 Å apart and run at 0° to [1-1-1] and 60° to [1-10]. PBEsol+SOC has spin–orbit coupling. Sizes are nominal. The ballistic conductance counts the open channels at 300 K, and isn't a resistivity. It hasn't been checked against measurements."], "members": [{"member": "0.68 nm, of W3NSi6", "r²SCAN": 0.665, "PBEsol": 0.705, "RPBE": 0.653, "PBEsol+SOC": 0.628}, {"member": "1.14 nm, of W5NSi10", "r²SCAN": 0.435, "PBEsol": 0.493, "RPBE": 0.453, "PBEsol+SOC": 0.438}], "agreement": {"margin": 0.004, "all methods": {"on_each_member's_sign": {"agree": 2, "disagree": 0}, "on_each_pair's_order": {"agree": 1, "disagree": 0}}, "PBEsol against r²SCAN": {"on_each_member's_sign": {"agree": 2, "disagree": 0}, "on_each_pair's_order": {"agree": 1, "disagree": 0}, "mean_difference": 0.049, "mean_absolute_difference_as_percent_of_the_mean_size": 8.9, "mean_absolute_difference_in_changes_between_members_as_percent_of_their_mean_size": 7.8}, "RPBE against r²SCAN": {"on_each_member's_sign": {"agree": 2, "disagree": 0}, "on_each_pair's_order": {"agree": 1, "disagree": 0}, "mean_difference": 0.003, "mean_absolute_difference_as_percent_of_the_mean_size": 2.7, "mean_absolute_difference_in_changes_between_members_as_percent_of_their_mean_size": 13.0}, "PBEsol+SOC against r²SCAN": {"on_each_member's_sign": {"agree": 2, "disagree": 0}, "on_each_pair's_order": {"agree": 1, "disagree": 0}, "mean_difference": -0.017, "mean_absolute_difference_as_percent_of_the_mean_size": 3.6, "mean_absolute_difference_in_changes_between_members_as_percent_of_their_mean_size": 17.4}}}, {"quantity": "the adsorption energy over half a molecule, in eV", "methods_and_checks": ["Plane-wave DFT in VASP, for perfect, free-standing cuts through the crystal, relaxed in r²SCAN, and scaled to each other method's lattice. The cover has one atom in each repeat of the bare film, or 5.6 per nm². It's perfectly ordered, so it changes the bands but scatters nothing. Its atoms lie 4.5 Å apart, in rows that are 3.9 Å apart and run at 0° to [1-1-1] and 60° to [1-10]. PBEsol+SOC has spin–orbit coupling. Sizes are nominal. The ballistic conductance counts the open channels at 300 K, and isn't a resistivity. It hasn't been checked against measurements."], "members": [{"member": "0.68 nm, of W3NSi6", "r²SCAN": -0.48, "PBEsol": -0.63, "RPBE": -0.22}, {"member": "1.14 nm, of W5NSi10", "r²SCAN": -0.48, "PBEsol": -0.63, "RPBE": -0.23}], "agreement": {"margin": 0.03, "all methods": {"on_each_member's_sign": {"agree": 2, "disagree": 0}, "on_each_pair's_order": {"agree": 0, "disagree": 0, "too_close_to_tell": 1}}, "PBEsol against r²SCAN": {"on_each_member's_sign": {"agree": 2, "disagree": 0}, "on_each_pair's_order": {"agree": 0, "disagree": 0, "too_close_to_tell": 1}, "mean_difference": -0.15, "mean_absolute_difference_as_percent_of_the_mean_size": 31.3, "mean_absolute_difference_in_changes_between_members_as_percent_of_their_mean_size": null}, "RPBE against r²SCAN": {"on_each_member's_sign": {"agree": 2, "disagree": 0}, "on_each_pair's_order": {"agree": 0, "disagree": 0, "too_close_to_tell": 1}, "mean_difference": 0.255, "mean_absolute_difference_as_percent_of_the_mean_size": 53.1, "mean_absolute_difference_in_changes_between_members_as_percent_of_their_mean_size": null}}}]}